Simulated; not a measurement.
{"material": "amorphous As₁₇Si₅Se₇₈", "family": "chalcogenide glasses", "design": {"Ge": 0, "As": 17, "Sb": 0, "Si": 5, "Ga": 0, "chalcogens": {"Se": 100}}, "nominal_atomic_percent": {"As": 17, "Si": 5, "Se": 78.0}, "method": "One small cell of this glass, which a learned potential quenched from the melt. r²SCAN-D3 in the DFT code relaxed the atoms without spin, in a cell whose volume the potential had set, and HSE06 was run on the result. A gap lies between a cell's highest filled and lowest empty levels at Γ. The gap without tail states leaves about four orbitals per hundred atoms out of each band. The formation energy is from the elements' crystals, with no correction. The quench is many orders of magnitude faster than any real melt's, and the glass has no hydrogen or pores, so a deposited film may be denser or lighter. This composition may crystallise or unmix when it is really melted. In tests r²SCAN-D3 lowered the potential's resting cells by 20 to 75 meV/atom, so the potential's structures are approximate.", "check_against_measurements": "None of these values has been checked against measurements.", "atoms_in_the_cell": {"As": 14, "Se": 64, "Si": 4}, "shows_crystalline_order": false, "formation_energy_ev_per_atom": -0.047, "r2scan_gap_ev": 1.381, "r2scan_gap_without_tail_states_ev": 1.815, "hse06_gap_ev": 1.944, "hse06_gap_without_tail_states_ev": 2.404, "relaxation": {"converged": true, "steps": 35, "energy_change_ev": -3.566, "largest_force_left_ev_per_angstrom": 0.054}, "structure_from_the_learned_potential": {"cubic_cell_side_angstrom": 13.681, "positions_angstrom": {"As": [[11.609, 7.999, 9.838], [6.226, 1.974, 11.358], [12.036, 3.007, 5.935], [4.249, 2.991, 2.336], [5.409, 7.865, 8.796], [1.59, 1.392, 0.825], [1.343, 11.147, 0.268], [9.569, 9.093, 7.483], [5.138, 13.616, 4.774], [0.579, 0.08, 7.255], [3.252, 4.944, 8.172], [6.825, 10.473, 12.55], [11.603, 3.825, 2.478], [1.179, 11.301, 4.819]], "Se": [[12.36, 13.671, 10.224], [9.212, 0.433, 1.946], [9.202, 8.083, 9.641], [5.926, 10.206, 9.109], [9.256, 10.658, 12.763], [2.911, 9.941, 3.822], [4.703, 5.97, 11.86], [6.063, 13.1, 6.94], [3.216, 7.951, 9.825], [1.79, 12.626, 12.087], [10.226, 12.202, 2.905], [6.503, 7.021, 10.782], [6.867, 5.611, 4.395], [3.712, 2.22, 0.13], [9.608, 2.865, 10.007], [3.063, 9.595, 13.256], [12.506, 5.486, 0.926], [4.488, 5.321, 1.701], [4.799, 12.004, 1.638], [5.951, 4.936, 13.607], [6.765, 8.948, 0.758], [1.015, 10.718, 8.888], [2.398, 12.495, 8.212], [5.733, 2.591, 9.06], [13.676, 7.885, 12.672], [9.487, 6.838, 12.745], [12.984, 10.397, 3.59], [9.137, 4.707, 7.203], [10.35, 8.45, 2.074], [7.555, 13.677, 10.917], [8.796, 0.861, 9.112], [10.754, 1.164, 0.356], [1.149, 3.016, 2.632], [6.137, 12.622, 13.481], [11.838, 8.275, 7.447], [12.112, 12.881, 0.122], [2.102, 8.865, 7.957], [4.92, 6.407, 5.448], [6.576, 2.288, 2.293], [9.925, 11.323, 8.422], [13.366, 8.099, 3.949], [12.391, 4.919, 4.495], [0.267, 2.286, 12.686], [6.372, 12.037, 3.416], [8.565, 6.492, 5.778], [9.098, 12.192, 4.975], [1.913, 1.753, 6.085], [1.766, 13.08, 3.286], [12.253, 1.094, 4.413], [6.651, 1.808, 4.593], [13.026, 10.11, 13.054], [8.079, 3.518, 11.681], [1.992, 7.858, 4.411], [11.701, 5.576, 10.032], [9.628, 2.912, 5.75], [0.36, 5.433, 10.105], [9.338, 4.775, 2.284], [1.957, 7.655, 0.265], [3.393, 2.746, 9.201], [10.925, 12.218, 6.52], [3.756, 4.387, 5.866], [0.145, 1.512, 9.158], [0.859, 5.018, 7.853], [5.877, 10.77, 6.827]], "Si": [[13.5, 0.096, 12.197], [0.828, 1.303, 4.142], [10.421, 6.38, 1.096], [8.977, 8.722, 0.259]]}}, "structure_relaxed_by_dft": {"cubic_cell_side_angstrom": 13.681, "positions_angstrom": {"As": [[11.929, 7.755, 9.623], [6.42, 2.311, 11.346], [11.81, 3.046, 6.064], [4.148, 4.137, 2.265], [5.3, 8.552, 8.749], [2.193, 1.648, 0.813], [1.421, 10.632, 0.419], [10.204, 8.756, 6.936], [4.63, 0.062, 4.588], [0.641, 13.55, 7.295], [3.466, 4.853, 8.203], [6.719, 10.893, 12.758], [11.541, 3.905, 2.432], [0.831, 11.183, 4.84]], "Se": [[12.639, 13.431, 10.364], [9.45, 0.252, 1.557], [9.577, 7.777, 9.079], [5.782, 10.871, 9.293], [9.153, 10.838, 12.643], [2.45, 9.589, 3.842], [5.51, 5.813, 11.412], [5.462, 0.024, 6.884], [3.234, 8.186, 9.904], [2.126, 12.206, 12.33], [9.322, 12.073, 2.986], [6.555, 7.894, 10.722], [6.847, 5.914, 4.509], [3.23, 3.68, 0.094], [10.117, 1.895, 10.889], [3.261, 9.153, 13.525], [12.497, 5.594, 1.0], [5.245, 6.169, 1.538], [4.515, 12.117, 1.666], [6.553, 5.377, 13.421], [6.735, 9.189, 0.793], [0.893, 10.741, 9.006], [2.456, 12.388, 8.346], [5.899, 2.784, 9.06], [0.5, 7.612, 12.022], [9.679, 7.158, 12.643], [12.787, 10.364, 3.369], [8.596, 4.142, 7.384], [10.031, 8.468, 2.127], [7.241, 0.062, 11.025], [8.95, 0.479, 9.45], [11.659, 0.749, 1.097], [1.081, 2.803, 2.678], [6.262, 12.938, 0.365], [12.457, 8.021, 7.245], [12.33, 12.412, 13.653], [1.751, 8.73, 8.163], [4.682, 6.493, 5.243], [5.758, 2.364, 1.952], [10.076, 10.874, 8.094], [12.669, 8.176, 4.077], [12.301, 4.848, 4.535], [0.531, 1.93, 12.77], [5.421, 11.625, 3.788], [8.31, 6.223, 6.29], [8.967, 12.932, 5.148], [1.801, 1.627, 6.088], [1.236, 12.893, 3.169], [12.074, 1.098, 4.625], [6.375, 1.681, 4.103], [13.217, 9.384, 13.279], [8.481, 3.583, 11.033], [1.368, 7.681, 4.52], [11.846, 5.341, 9.768], [9.428, 2.708, 5.771], [0.394, 4.854, 10.201], [9.285, 4.784, 2.049], [2.152, 7.105, 13.6], [3.544, 2.619, 9.098], [10.854, 12.404, 6.503], [3.58, 4.49, 5.791], [13.624, 1.415, 9.01], [1.104, 4.98, 7.915], [6.793, 11.804, 7.355]], "Si": [[0.208, 13.409, 12.293], [0.633, 1.16, 4.202], [10.4, 6.481, 1.023], [8.91, 8.945, 0.193]]}}, "run_times": ["a learned potential's quench at 0.5 K/ps in LAMMPS, 4 melts to a run, 4 runs (400 atoms): 7,830 to 7,928 s each on 4 vCPUs (AMD EPYC).", "a learned potential's quench of 6 small cells in LAMMPS (81 atoms): 336 s on 4 vCPUs (AMD EPYC).", "r²SCAN-D3 relaxation, 6 runs (81 to 82 atoms): 315 to 538 s each on 16 vCPUs (AMD EPYC).", "r²SCAN-D3 single point, 6 runs (81 to 82 atoms): 12 to 19 s each on 16 vCPUs (AMD EPYC).", "HSE06 single point, 6 runs (81 to 82 atoms): 38 to 55 s each on 16 vCPUs (AMD EPYC, Intel Xeon)."]}